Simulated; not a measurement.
{"property": "cleavage with guests", "host": "RuAl", "host_structure": "B2", "plane": "(1 1 0)", "guest": "Cr on Ru sites", "coverage": "1.99 per nm², which is 1 in 4 of the plane's own cells", "series": ["The cleavage of B2 RuAl on (1 1 0), with guests on Ru sites, 1 in 4 cells", "The cleavage of B2 RuAl on (1 1 0), with Cr on Ru sites"], "definition": "The guests lie in an ordered sheet at the cut. The work of separation is the energy to part the crystal at a cut, per unit area, and so is the sum of the two new faces' energies. The rigid one moves the two sides apart with no atom relaxed, and the traction is its slope with the opening. The relaxed work's change for each guest is the guest's energy on the new face less that in the crystal, which is the segregation energy in Rice and Wang's theory of embrittlement. A negative one weakens the crystal. The number of guests is fixed, as in a fast fracture, and every cell is neutral. The relaxed work takes them from their lowest form in the crystal to their lowest on a face, and the rigid one parts the crystal as it has relaxed around them. The rigid values are those of one cut. The cut one layer further along, or one that leaves the guests on the other half, can be weaker. Other defects of the same atoms in the crystal, such as an interstitial guest beside a vacancy, weren't searched, and may be lower. The z axis is the plane's normal, so a slab's upper face is (1 1 0).", "method": "r²SCAN in VASP 6.6.1 (a patched build), on 56 sites that are 14.8 Å thick, in a cell of 7.30 × 7.30 Å at 71°, with about 12.5 Å of vacuum once they're apart. The learned potential PET-MAD ranked the plane's cuts, of which r²SCAN's lowest was taken, and searched the clean faces for a reconstruction in this cell. It then relaxed the guest from the faces' outermost Ru sites, and from each sort of Ru site in the crystal, in 23 relaxations. r²SCAN relaxed the lowest forms, and every value and structure here is DFT's. In the crystal the plane's lattice and the cell's lean were held, and its height relaxed on the coarser mesh, so the traction at no opening isn't quite zero. The guest started from 10.5 and 3.5 μB, which VASP spreads over all its valence electrons, so that its d shell gets under half. In the guest's relaxations, the host's own atoms were given moments only on a face whose clean form has some. Proposed forms in which a layer peels off were left out, since in a metastable crystal they begin another phase. So were clean faces on which the search's heat or hard shakes had put an atom on another element's site, or sunk one metal below another, which takes diffusion. The slab's middle, with 8 of its atoms, was held as in the crystal. The rest was relaxed on 12 k-points, and the energy is on 32 k-points, with Methfessel–Paxton smearing of 0.2 eV and, where its faces differ, a dipole correction. A relaxation had that only if the slab has a gap and its two vacuum levels differ by over 1 eV. The closed cell has the same points in the plane, and its cut was opened by lengthening its third vector, with fewer points along that as it opens, which can move the curve's tail by up to 3% of the work. All values are from plane waves to 600 eV and the PAW datasets Ru_sv_GW, Al and Cr_sv_GW. Stresses were corrected for the basis's Pulay stress. Moments, parallel on each face, were tried on any d elements among the atoms that lose bonds. A magnetic state is given if it's over 4 meV lower, so where moments are just setting in, a traction can be too high by a few per cent of the peak. PBEsol, RPBE and r²SCAN+rVV10 repeated the key energies, and the traction at r²SCAN's peak, as single points on its structures, strained to their own lattices, but for r²SCAN+rVV10, which is on r²SCAN's. The other functionals had the starting moments of r²SCAN's magnetic states, and tried no others. Bader's charges are from critic2. Neighbours are listed out to 3.15 Å, or to 1.22 times the nearest one's distance if that is more, and gaps are those on the k-mesh. There is no spin–orbit coupling, zero-point motion or temperature.", "known_errors": "Values of this sort haven't been checked against measurements. In a few tests, a finer k-mesh, a thicker slab or single points in a second code, our DFT code, moved a guest's change in the relaxed work by about 0.01 eV, or under 1% of its cell's work. A harder search of 9 random cases moved none by over 0.01 eV. Those forms are included, but a face, or a guest on a site, may have a lower one too. The changes in the rigid work and the traction depend far more on the guest's form, and on how it lies to the cut: with N in AlN, two equally low forms give the first as 0.0 and −1.0 eV. ", "doubts": ["Some of these results are doubtful; see the notes after them."], "change_in_the_relaxed_work_eV_per_guest": {"r2SCAN": -0.56, "PBEsol": null, "RPBE": null, "r2SCAN+rVV10": null}, "agreement_on_that_change": "Fewer than two methods gave a value.", "change_in_the_relaxed_work_percent": {"r2SCAN": -3.7, "PBEsol": null, "RPBE": null, "r2SCAN+rVV10": null}, "change_in_the_rigid_work_eV_per_guest": {"r2SCAN": -0.46, "PBEsol": null, "RPBE": null, "r2SCAN+rVV10": null}, "change_in_the_peak_traction_percent": {"r2SCAN": -4.8, "PBEsol": null, "RPBE": null, "r2SCAN+rVV10": null}, "agreement_on_the_traction's_change": "Fewer than two methods gave a value.", "relaxed_work_of_separation_J_per_m2": {"with_guests": {"r2SCAN": 4.69, "PBEsol": null, "RPBE": null, "r2SCAN+rVV10": null}, "clean": {"r2SCAN": 4.87, "PBEsol": 5.06, "RPBE": 4.12, "r2SCAN+rVV10": 5.44}}, "peak_traction_GPa": {"with_guests": {"r2SCAN": 33.6, "PBEsol": null, "RPBE": null, "r2SCAN+rVV10": null}, "clean": {"r2SCAN": 35.3, "PBEsol": 34.9, "RPBE": 30.1, "r2SCAN+rVV10": 36.6}}, "cut": {"bonds_broken_in_the_cell": "16 Ru–Al of 2.58 Å, 8 Ru–Ru of 2.98 Å, 8 Al–Al of 2.98 Å", "outermost_atoms": "4 Ru + 4 Al on both faces", "gap_between_its_atomic_planes_ang": 2.11}, "perfect_crystal_r2SCAN": {"space_group": "Pm-3m (221)", "conventional_cell_to_which_the_indices_refer": {"a_ang": 2.981}, "atoms": [{"element": "Ru", "neighbours_ang": "8 Al at 2.582, 6 Ru at 2.981", "bader_charge_e": -2.05}, {"element": "Al", "neighbours_ang": "8 Ru at 2.582, 6 Al at 2.981", "bader_charge_e": 2.05}]}, "guest_in_the_crystal_r2SCAN": {"distance_from_the_cut's_middle_ang": 1.06, "neighbours_ang": "8 Al at 2.671, 2 Ru at 2.887, 4 Ru at 2.924", "bader_charge_e": 0.25, "moment_muB": 2.91, "expansion_along_the_normal_ang": 0.03, "starts_on_the_coarser_mesh": [{"start": "one of the search's, from 10.5 μB on the guest", "ended": "as the one given"}, {"start": "one of the search's, from 3.5 μB on the guest", "energy_eV": 0.0}, {"start": "one of the search's, from 10.5 μB on the guest", "energy_eV": 0.0}], "structure": {"cell_ang": [[5.962, -4.216, 0.0], [5.962, 4.216, 0.0], [0.0, -2.108, 14.784]], "atoms_ang": ["Ru 0.000 2.068 1.008", "Al -1.532 0.000 1.130", "Ru 0.000 4.215 3.173", "Al -1.484 2.102 3.155", "Ru 0.000 6.323 5.276", "Al -1.480 4.217 5.295", "Ru 0.000 8.432 7.396", "Al -1.487 6.324 7.383", "Ru 0.000 10.540 9.499", "Al -1.484 8.427 9.514", "Ru 0.000 12.687 11.664", "Al -1.490 10.540 11.621", "Al -1.539 12.570 13.729", "Ru 2.981 2.108 1.065", "Al 1.532 0.000 1.130", "Ru 2.961 4.215 3.198", "Al 1.484 2.102 3.155", "Ru 2.982 6.324 5.275", "Al 1.480 4.217 5.295", "Ru 2.982 8.431 7.397", "Al 1.487 6.324 7.383", "Ru 2.961 10.540 9.474", "Al 1.484 8.427 9.514", "Ru 2.981 12.647 11.607", "Al 1.490 10.540 11.621", "Ru 2.887 14.755 13.728", "Al 1.539 12.570 13.729", "Ru 5.962 2.146 1.012", "Al 4.472 -0.001 1.051", "Ru 5.962 4.215 3.181", "Al 4.478 2.112 3.157", "Ru 5.962 6.325 5.269", "Al 4.475 4.216 5.288", "Ru 5.962 8.430 7.403", "Al 4.481 6.322 7.377", "Ru 5.962 10.540 9.491", "Al 4.478 8.437 9.517", "Ru 5.962 12.609 11.660", "Al 4.430 10.540 11.542", "Ru 5.962 14.755 13.728", "Al 4.423 12.725 13.727", "Ru 8.943 2.108 1.065", "Al 7.452 -0.001 1.051", "Ru 8.963 4.215 3.198", "Al 7.446 2.112 3.157", "Ru 8.942 6.324 5.275", "Al 7.449 4.216 5.288", "Ru 8.942 8.431 7.397", "Al 7.442 6.322 7.377", "Ru 8.963 10.540 9.474", "Al 7.446 8.437 9.517", "Ru 8.943 12.647 11.607", "Al 7.493 10.540 11.542", "Ru 9.037 14.755 13.728", "Al 7.501 12.725 13.727", "Cr 0.000 14.755 13.728"]}}, "guest_on_a_face_r2SCAN": {"face": "upper", "height_over_the_host's_outermost_atom_ang": 0.1, "neighbours_ang": "4 Al at 2.715, 2 Al at 2.737, 2 Ru at 2.869, 1 Ru at 3.001, 1 Ru at 3.018", "bader_charge_e": 0.34, "moment_muB": 3.32, "work_function_eV": {"upper_face": 4.66, "lower_face": 4.79}, "moment_muB_per_cell": 5.1, "starts_on_the_coarser_mesh": [{"start": "one of the search's, from 10.5 μB on the guest", "ended": "as the one given"}, {"start": "one of the search's, from 3.5 μB on the guest", "energy_eV": 0.0}, {"start": "one of the search's, from 10.5 μB on the guest", "energy_eV": 0.0}], "structure": {"cell_ang": [[5.962, -4.216, 0.0], [5.962, 4.216, 0.0], [0.0, 0.0, 25.1]], "atoms_ang": ["Ru 0.000 2.108 6.252", "Al -1.491 0.002 6.293", "Ru 0.000 4.215 8.371", "Al -1.490 2.108 8.352", "Ru 0.000 6.324 10.462", "Al -1.489 4.217 10.466", "Ru 0.000 8.431 12.574", "Al -1.491 6.324 12.574", "Ru 0.000 10.541 14.686", "Al -1.476 8.429 14.692", "Ru 0.000 12.667 16.846", "Al -1.496 10.539 16.811", "Al -1.571 12.555 18.859", "Ru 2.984 2.108 6.257", "Al 1.490 0.002 6.293", "Ru 2.981 4.216 8.372", "Al 1.490 2.108 8.352", "Ru 2.982 6.324 10.458", "Al 1.489 4.217 10.466", "Ru 2.981 8.431 12.574", "Al 1.490 6.324 12.574", "Ru 2.965 10.541 14.673", "Al 1.476 8.429 14.692", "Ru 2.982 12.647 16.754", "Al 1.496 10.539 16.811", "Ru 2.866 14.762 18.894", "Al 1.571 12.555 18.859", "Ru 5.962 2.108 6.253", "Al 4.471 -0.001 6.293", "Ru 5.962 4.216 8.371", "Al 4.474 2.108 8.356", "Ru 5.962 6.324 10.455", "Al 4.473 4.215 10.466", "Ru 5.962 8.431 12.574", "Al 4.471 6.324 12.574", "Ru 5.962 10.541 14.689", "Al 4.485 8.437 14.691", "Ru 5.962 12.624 16.851", "Al 4.443 10.537 16.741", "Ru 5.962 14.763 18.914", "Al 4.391 12.756 18.862", "Ru 8.940 2.108 6.257", "Al 7.452 -0.001 6.293", "Ru 8.943 4.216 8.372", "Al 7.450 2.108 8.356", "Ru 8.941 6.324 10.458", "Al 7.451 4.215 10.466", "Ru 8.943 8.431 12.574", "Al 7.452 6.324 12.574", "Ru 8.959 10.541 14.673", "Al 7.439 8.437 14.691", "Ru 8.942 12.647 16.754", "Al 7.481 10.537 16.741", "Ru 9.057 14.762 18.894", "Al 7.533 12.756 18.862", "Cr 0.000 14.763 19.018"]}}, "clean_slab_r2SCAN": {"work_function_eV": 4.8, "moment_muB_per_cell": 2.61, "largest_move_from_the_crystal's_sites_ang": 0.04}, "rigid_opening_with_guests_r2SCAN": {"columns": ["opening_ang", "energy_J_per_m2", "traction_GPa", "largest_moment_muB"], "rows": ["0 | 0.0 | 0.02 | 2.91", "0.25 | 0.369 | 25.8 | 3.04", "0.45 | 0.97 | 32.8 | 3.12", "0.56 | 1.335 | 33.6 | 3.14", "0.65 | 1.635 | 33.2 | 3.16", "0.9 | 2.413 | 28.6 | 3.2", "1.4 | 3.529 | 16.5 | 3.23", "2.2 | 4.35 | 5.77 | 3.25", "apart | 4.731 | – | 3.25"]}, "rigid_opening_clean_r2SCAN": {"columns": ["opening_ang", "energy_J_per_m2", "traction_GPa", "largest_moment_muB"], "rows": ["0 | 0.0 | 0.04 | –", "0.25 | 0.389 | 27.1 | –", "0.45 | 1.019 | 34.6 | –", "0.53 | 1.299 | 35.3 | –", "0.65 | 1.712 | 34.2 | 0.27", "0.9 | 2.511 | 29.4 | 0.34", "1.4 | 3.653 | 16.9 | 0.35", "2.2 | 4.492 | 5.88 | 0.33", "apart | 4.876 | – | 0.32"]}, "notes_on_the_results": {"doubts": ["From either of two starts, a single point for PBEsol's value kept under half the moments of the state that it repeats, so it may be another magnetic state's.", "From either of two starts, a single point for RPBE's value kept under half the moments of the state that it repeats, so it may be another magnetic state's.", "PBEsol gave no result with the guests. Our computing time ended before its runs did.", "RPBE gave no result with the guests. Our computing time ended before its runs did.", "r²SCAN+rVV10 gave no result with the guests. Our computing time ended before its runs did.", "r²SCAN gave the host's atoms at the faces moments of up to 0.37 μB, though the crystal isn't a magnet. It tends to overstate metals' magnetism."]}, "run_times": ["r²SCAN relaxation of the crystal, in VASP (2 atoms): 242 s on 16 vCPUs (AMD EPYC).", "a search of cuts and their faces on the learned potential PET-MAD (14 atoms): 96 s on 16 vCPUs (AMD EPYC).", "r²SCAN relaxation of a slab, in VASP, 2 runs (14 atoms): 678 to 755 s each on 16 vCPUs (AMD EPYC, Intel Xeon).", "r²SCAN relaxation of a slab, from a shake, in VASP (14 atoms): 1,520 s on 16 vCPUs (AMD EPYC).", "a search of faces in a wider cell on the learned potential PET-MAD (56 atoms): 302 s on 16 vCPUs (AMD EPYC).", "r²SCAN relaxation of a slab, in VASP, 9 runs (56 atoms): 4,438 to 27,963 s each on 32 vCPUs (AMD EPYC, Intel Xeon).", "r²SCAN relaxation of a slab, from a shake, in VASP (56 atoms): 13,866 s on 32 vCPUs (AMD EPYC).", "a search of a guest's sites on the learned potential PET-MAD (56 atoms): 128 s on 16 vCPUs (AMD EPYC).", "r²SCAN single point of the closed cell, in VASP, 3 runs (56 atoms): 1,090 to 5,581 s each on 32 vCPUs (AMD EPYC, Intel Xeon).", "r²SCAN single point of a slab, in VASP, 5 runs (56 atoms): 4,129 to 17,002 s each on 32 vCPUs (AMD EPYC, Intel Xeon).", "r²SCAN single point of a partly opened cut, in VASP, 14 runs (56 atoms): 2,620 to 18,870 s each on 32 vCPUs (AMD EPYC, Intel Xeon).", "PBEsol relaxation of the crystal, in VASP (2 atoms): 28 s on 16 vCPUs (AMD EPYC).", "PBEsol single point of the closed cell, in VASP (56 atoms): 920 s on 32 vCPUs (AMD EPYC).", "PBEsol single point of a slab, in VASP, 4 runs (56 atoms): 2,849 to 5,931 s each on 32 vCPUs (AMD EPYC, Intel Xeon).", "PBEsol single point of a partly opened cut, in VASP (56 atoms): 1,486 s on 32 vCPUs (AMD EPYC).", "RPBE relaxation of the crystal, in VASP (2 atoms): 31 s on 16 vCPUs (AMD EPYC).", "RPBE single point of the closed cell, in VASP (56 atoms): 760 s on 32 vCPUs (Intel Xeon).", "RPBE single point of a slab, in VASP, 4 runs (56 atoms): 4,161 to 8,494 s each on 32 vCPUs (AMD EPYC, Intel Xeon).", "RPBE single point of a partly opened cut, in VASP (56 atoms): 1,496 s on 32 vCPUs (AMD EPYC).", "r²SCAN+rVV10 single point of the closed cell, in VASP (56 atoms): 1,974 s on 32 vCPUs (Intel Xeon).", "r²SCAN+rVV10 single point of a slab, in VASP, 3 runs (56 atoms): 3,779 to 7,008 s each on 32 vCPUs (AMD EPYC, Intel Xeon).", "r²SCAN+rVV10 single point of a partly opened cut, in VASP (56 atoms): 1,692 s on 32 vCPUs (Intel Xeon).", "r²SCAN relaxation of the crystal with its guest, in VASP, 4 runs (56 atoms): 5,585 to 12,039 s each on 32 vCPUs (AMD EPYC)."]}